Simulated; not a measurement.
{"series": "Selective deposition: Mo(CO)₆ [hexacarbonylmolybdenum] on a layer of EtI [iodoethane] on each surface", "what_changes": "the surface", "about": "These values are gathered from the members' own records, and the series may have further members that aren't given here. A pair of members is compared in the methods that have both. The methods disagree on it if two put it in opposite orders, each by more than any stated margin, and it's otherwise too close to tell if one is within that margin. Signs are counted likewise. A percentage is null where the mean size is within the margin. Agreement between methods doesn't show that they're right.", "quantities": [{"quantity": "the whole precursor's adsorption energy on the full layer, in eV", "methods_and_checks": ["Plane-wave PAW DFT on slabs in the DFT code. Learned potentials proposed the structures, r²SCAN+rVV10 converged them, and any other method is a single point on those. Energies have no zero-point terms. Each member has the fastest of its searched reactions, by transition-state theory at 250 °C and 10 Pa, so the sort can change along the series. A product can fall back until its by-product leaves, or until a further step uses it up, which is assumed to take a second. An H atom that splits off an arriving molecule on a metal is assumed not to return. The layer is one packing in a small periodic cell, on an ideal slab, and a missing molecule repeats in every cell. A real layer has a range of gaps, and boundaries and dirt, and can spread aside to make room. A co-reactant can also change it, as by hydrolysing a silane's remaining ligands. So these numbers don't say whether a real film grows. No barrier in a layer has been checked against a measurement. Forty cases on layers were searched again, from another seed and with twice the effort. In r²SCAN+rVV10, 76 bound states moved by 0.06 eV on average (5% of the binding), and three were lower by 0.2 to 0.9 eV. 126 reactions' tops moved by 0.15 eV (13% of their mean distance from the gas's level): 12 were lower by 0.2 to 1.3 eV, and 14 higher by 0.2 to 1.0. So the fastest rate at 250 °C moved over a hundredfold on 17 of 75 faces. Both searches share their potentials and their rules for sites, and can miss the same path. These are calculated steps on ideal slabs, and no forecast of whether or where a film grows, even where the methods agree. A rule that we built on such steps called 22 of 50 published cases of selective deposition rightly (44%), where always saying “no selectivity” gets 25."], "members": [{"member": "amorphous Al₂O₃ with 7.2 OH per nm²", "r²SCAN+rVV10": -0.63, "rev-vdW-DF2": -0.49, "optB88-vdW": -0.8, "HSE06-D3(BJ)": -0.66, "ωB97M-V": -0.68}, {"member": "bare TiN(100)", "r²SCAN+rVV10": -1.4, "rev-vdW-DF2": -1.05, "optB88-vdW": -1.34}, {"member": "bare W(110)", "r²SCAN+rVV10": -0.46, "rev-vdW-DF2": -0.37, "optB88-vdW": -0.54}]}, {"quantity": "the energy of the fastest reaction's top on the full layer, from the reactants, in eV", "methods_and_checks": ["Plane-wave PAW DFT on slabs in the DFT code. Learned potentials proposed the structures, r²SCAN+rVV10 converged them, and any other method is a single point on those. Energies have no zero-point terms. Each member has the fastest of its searched reactions, by transition-state theory at 250 °C and 10 Pa, so the sort can change along the series. A product can fall back until its by-product leaves, or until a further step uses it up, which is assumed to take a second. An H atom that splits off an arriving molecule on a metal is assumed not to return. The layer is one packing in a small periodic cell, on an ideal slab, and a missing molecule repeats in every cell. A real layer has a range of gaps, and boundaries and dirt, and can spread aside to make room. A co-reactant can also change it, as by hydrolysing a silane's remaining ligands. So these numbers don't say whether a real film grows. No barrier in a layer has been checked against a measurement. Forty cases on layers were searched again, from another seed and with twice the effort. In r²SCAN+rVV10, 76 bound states moved by 0.06 eV on average (5% of the binding), and three were lower by 0.2 to 0.9 eV. 126 reactions' tops moved by 0.15 eV (13% of their mean distance from the gas's level): 12 were lower by 0.2 to 1.3 eV, and 14 higher by 0.2 to 1.0. So the fastest rate at 250 °C moved over a hundredfold on 17 of 75 faces. Both searches share their potentials and their rules for sites, and can miss the same path. These are calculated steps on ideal slabs, and no forecast of whether or where a film grows, even where the methods agree. A rule that we built on such steps called 22 of 50 published cases of selective deposition rightly (44%), where always saying “no selectivity” gets 25."], "members": [{"member": "amorphous Al₂O₃ with 7.2 OH per nm²", "note": "Mo(CO)₆ → Mo(CO)₅* + CO. It rises to its products. Somewhere on its path other bonds changed too, or an inhibitor was pushed up."}, {"member": "bare TiN(100)", "note": "Mo(CO)₆ → Mo(CO)₅* + CO*. Somewhere on its path inhibitors have moved across the face, with no barrier calculated for that.", "r²SCAN+rVV10": -0.45, "rev-vdW-DF2": -0.06, "optB88-vdW": -0.36}, {"member": "bare W(110)", "note": "Mo(CO)₆ → Mo(CO)₅* + CO*. Its top is a constrained structure, and no saddle. Somewhere on its path inhibitors have moved across the face, with no barrier calculated for that.", "r²SCAN+rVV10": 0.04, "rev-vdW-DF2": 0.33, "optB88-vdW": 0.17}]}, {"quantity": "the whole precursor's adsorption energy on the layer with one molecule missing, in eV", "methods_and_checks": ["Plane-wave PAW DFT on slabs in the DFT code. Learned potentials proposed the structures, r²SCAN+rVV10 converged them, and any other method is a single point on those. Energies have no zero-point terms. Each member has the fastest of its searched reactions, by transition-state theory at 250 °C and 10 Pa, so the sort can change along the series. A product can fall back until its by-product leaves, or until a further step uses it up, which is assumed to take a second. An H atom that splits off an arriving molecule on a metal is assumed not to return. The layer is one packing in a small periodic cell, on an ideal slab, and a missing molecule repeats in every cell. A real layer has a range of gaps, and boundaries and dirt, and can spread aside to make room. A co-reactant can also change it, as by hydrolysing a silane's remaining ligands. So these numbers don't say whether a real film grows. No barrier in a layer has been checked against a measurement. Forty cases on layers were searched again, from another seed and with twice the effort. In r²SCAN+rVV10, 76 bound states moved by 0.06 eV on average (5% of the binding), and three were lower by 0.2 to 0.9 eV. 126 reactions' tops moved by 0.15 eV (13% of their mean distance from the gas's level): 12 were lower by 0.2 to 1.3 eV, and 14 higher by 0.2 to 1.0. So the fastest rate at 250 °C moved over a hundredfold on 17 of 75 faces. Both searches share their potentials and their rules for sites, and can miss the same path. These are calculated steps on ideal slabs, and no forecast of whether or where a film grows, even where the methods agree. A rule that we built on such steps called 22 of 50 published cases of selective deposition rightly (44%), where always saying “no selectivity” gets 25."], "members": [{"member": "amorphous Al₂O₃ with 7.2 OH per nm²", "r²SCAN+rVV10": -0.59, "rev-vdW-DF2": -0.46, "optB88-vdW": -0.75, "HSE06-D3(BJ)": -0.61, "ωB97M-V": -0.65}, {"member": "bare TiN(100)", "r²SCAN+rVV10": -1.47, "rev-vdW-DF2": -0.97, "optB88-vdW": -1.26}, {"member": "bare W(110)", "r²SCAN+rVV10": -0.65, "rev-vdW-DF2": -0.49, "optB88-vdW": -0.67}]}, {"quantity": "the energy of the fastest reaction's top on the layer with one molecule missing, from the reactants, in eV", "methods_and_checks": ["Plane-wave PAW DFT on slabs in the DFT code. Learned potentials proposed the structures, r²SCAN+rVV10 converged them, and any other method is a single point on those. Energies have no zero-point terms. Each member has the fastest of its searched reactions, by transition-state theory at 250 °C and 10 Pa, so the sort can change along the series. A product can fall back until its by-product leaves, or until a further step uses it up, which is assumed to take a second. An H atom that splits off an arriving molecule on a metal is assumed not to return. The layer is one packing in a small periodic cell, on an ideal slab, and a missing molecule repeats in every cell. A real layer has a range of gaps, and boundaries and dirt, and can spread aside to make room. A co-reactant can also change it, as by hydrolysing a silane's remaining ligands. So these numbers don't say whether a real film grows. No barrier in a layer has been checked against a measurement. Forty cases on layers were searched again, from another seed and with twice the effort. In r²SCAN+rVV10, 76 bound states moved by 0.06 eV on average (5% of the binding), and three were lower by 0.2 to 0.9 eV. 126 reactions' tops moved by 0.15 eV (13% of their mean distance from the gas's level): 12 were lower by 0.2 to 1.3 eV, and 14 higher by 0.2 to 1.0. So the fastest rate at 250 °C moved over a hundredfold on 17 of 75 faces. Both searches share their potentials and their rules for sites, and can miss the same path. These are calculated steps on ideal slabs, and no forecast of whether or where a film grows, even where the methods agree. A rule that we built on such steps called 22 of 50 published cases of selective deposition rightly (44%), where always saying “no selectivity” gets 25."], "members": [{"member": "amorphous Al₂O₃ with 7.2 OH per nm²", "note": "Mo(CO)₆ → Mo(CO)₅* + CO.", "r²SCAN+rVV10": 0.75, "rev-vdW-DF2": 0.94, "optB88-vdW": 0.58, "HSE06-D3(BJ)": 0.75, "ωB97M-V": 0.66}, {"member": "bare TiN(100)", "note": "Mo(CO)₆ → Mo(CO)₅* + CO*. Its top is a constrained structure, and no saddle.", "r²SCAN+rVV10": -0.85, "rev-vdW-DF2": -0.46, "optB88-vdW": -0.75}, {"member": "bare W(110)", "note": "Mo(CO)₆ → Mo(CO)₅* + CO*. It's taken to have no barrier, which DFT didn't test. Somewhere on its path inhibitors have moved across the face, with no barrier calculated for that. Somewhere on its path other bonds changed too, or an inhibitor was pushed up."}]}]}